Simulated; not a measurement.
{"formula": "CaPtAl4Ge2", "space_group": "R-3m", "property": "plasma frequency and Fermi velocity", "method": {"name": "r²SCAN", "program": "The DFT code and BoltzTraP2 26.3.1", "known_error": "In our tests on 28 metals, its plasma frequencies missed the measured ones by 13% in the median and were mostly too high, most of all in the magnets Fe and FeSn, at 1.7 and 2.6 times the measured."}, "notes": ["BoltzTraP2 interpolated the bands from 438 irreducible k-points. The sums over the Fermi surface are at 300 K, without spin–orbit coupling. The plasma frequency is Drude's, unscreened. All electrons are taken to have one mean free path λ, which isn't calculated. Correlations that make electrons heavier are left out."], "values": {"plasma_frequency_eV": 3.84, "rms_fermi_velocity_1e5_m_per_s": 6.13, "resistivity_times_mean_free_path_1e-16_ohm_m2": 21.9, "lowest_plasma_frequency_eV": 3.05, "highest_plasma_frequency_eV": 4.17, "resistivity_times_mean_free_path_along_best_axis_1e-16_ohm_m2": 18.3, "resistivity_times_mean_free_path_along_worst_axis_1e-16_ohm_m2": 35.8}, "structure": {"cell": {"a": 4.144, "c": 32.016}, "sites": [["Ca", "3a", 0, 0, 0], ["Pt", "3b", 0, 0, 0.5], ["Al", "6c", 0, 0, 0.194], ["Al", "6c", 0, 0, 0.42], ["Ge", "6c", 0, 0, 0.2747]], "relaxed_in": "r²SCAN", "starting_structure": "a guess, made by putting other elements into another crystal's structure, and relaxing or resizing it with learned potentials"}, "ground_state": {"method": "r²SCAN", "program": "dft", "energy_above_hull_meV_per_atom": 0, "magnetic_order": "none"}, "notes_on_the_results": {"notes": ["The plasma frequency is 4.17 eV in the ab plane and 3.05 along c, with a root mean square of 3.84. On their own k-mesh, these sums have 0.30 states per eV and atom at the Fermi level.", "The resistivity times λ is 18.3 × 10⁻¹⁶ Ω m² in the ab plane and 35.8 along c, with a harmonic mean of 21.9."]}, "run_times": {"this_property": ["r²SCAN single point with band energies (8 atoms, 392 k-points, bands at 66 k-points): 13 s on 4 vCPUs (AMD EPYC).", "r²SCAN single point with band energies, 4 runs (8 atoms, 392 k-points): from 8 s (bands at 140 k-points) to 15 s (bands at 438 k-points) on 16 vCPUs (AMD EPYC), summing to 50 s.", "BoltzTraP2, band interpolation and Boltzmann transport, 3 runs (8 atoms, 7 bands): from 8 s (66 irreducible k-points) to 11 s (140 irreducible k-points) on 4 vCPUs (Intel Xeon), summing to 29 s.", "Together these used 16 vCPU-minutes."]}}